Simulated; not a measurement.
{"series": "Clusters of 6 Bi atoms", "what_changes": "the substrate", "about": "These values are gathered from the members' own records, and the series may have further members that aren't given here. A pair of members is compared in the methods that have both. The methods disagree on it if two put it in opposite orders, each by more than any stated margin, and it's otherwise too close to tell if one is within that margin. Signs are counted likewise. A percentage is null where the mean size is within the margin. Agreement between methods doesn't show that they're right.", "quantities": [{"quantity": "heaped less flat, for the whole cluster (positive if flat is lower), in eV", "methods_and_checks": ["Slab DFT in our DFT code, on the lowest flat and heaped clusters that a search with learned potentials and DFT found. Each semilocal method relaxed those, and any hybrid's or VASP's values are single points. A positive binding is a gain. One that breaks or much stretches a bond of the slab counts as reacted, and is used only where no other was found, or where most clusters react. A cluster is heaped if an atom sits on top of others, or stands over 1.2 Å above one and clearly further from the slab, so an upright one counts. Any other is called flat, and can be tilted, puckered or even three-dimensional. Either may be a saddle. This method missed our own marks against measurements. In r²SCAN+rVV10, dimers' binding on metals had a median error of 47% (0.09 eV; always guessing the measured median gives 34%), too strong in 6 of 14, with the right sign in 10 of 11 changes over 0.1 eV. Lone atoms' binding, nearly all on metals, had a median error of 26% (0.53 eV; always guessing the measured median gives 15%), too strong in 21 of 26, with the right sign in 48 of 62 changes over 0.1 eV. Whether the flat cluster of six is the lower gave the observed wetting in 50 of 59 pairs, and wrongly said 'wets' in 9 and 'does not wet' in 0, while guessing that metals alone are wetted gets 50. No nitride, silica or passivated face was among these. The search can miss a form's lowest cluster, and the slab, its mesh or a sheet's cell can be too small. A search of twice the effort from another seed, on 25 random pairs whose surface mostly stays intact, ended over 0.1 eV lower for 8 of 129 structures and as much higher for 1 (by at most 1.2 eV, or 11% of that one's binding against free atoms). It found 6 forms that the first hadn't, and missed 3. With a denser mesh (and a metal one layer thicker) or a wider sheet, the binding per atom of 12 clusters of four against free atoms moved by at most 0.09 eV (2%). Heaped less flat moved by at most 0.11 eV (10% of its mean size), but for one case whose new search missed the lowest heap, by 2.0 eV."], "members": [{"member": "Ag(111)", "note": "Its own record lists doubts.", "r²SCAN+rVV10": 2.16, "RPBE": 1.16, "PBEsol": 2.0}, {"member": "Al(111)", "r²SCAN+rVV10": 0.62, "RPBE": 0.49, "PBEsol": 0.65}, {"member": "Mo(110)", "note": "Its own record lists doubts.", "r²SCAN+rVV10": 4.9, "RPBE": 4.14, "PBEsol": 4.58}, {"member": "Mo(110), with half a layer of O in threefold hollows (2×1)", "note": "Its flat form's atoms differ in height by 1.4 Å, so that form isn't a level layer. Its own record lists doubts.", "r²SCAN+rVV10": 0.47, "PBEsol": 0.5}, {"member": "Ru(0001)", "note": "Its own record lists doubts.", "r²SCAN+rVV10": 5.44, "RPBE": 4.3, "PBEsol": 5.11}, {"member": "Ru(0001), with a quarter layer of O in hcp hollows (2×2)", "note": "Its flat form's atoms differ in height by 1.1 Å, so that form isn't a level layer. Its own record lists doubts.", "r²SCAN+rVV10": -0.04, "RPBE": -0.11, "PBEsol": -0.27}, {"member": "Si(100)-(2×1), with one H on each dimer atom", "note": "Its flat form's atoms differ in height by 1.3 Å, so that form isn't a level layer. Its own record lists doubts.", "r²SCAN+rVV10": -1.96, "rev-vdW-DF2": -1.79, "HSE06+D3(BJ)": -2.24}, {"member": "Ta(110)", "note": "Its own record lists doubts.", "r²SCAN+rVV10": 5.17, "RPBE": 4.34, "PBEsol": 4.88}, {"member": "Ti(0001)", "note": "Its own record lists doubts.", "PBEsol": 6.06, "r²SCAN+rVV10": 5.87, "RPBE": 5.31}, {"member": "W(110), with half a layer of O in threefold hollows (2×1)", "note": "Its flat form's atoms differ in height by 1.5 Å, so that form isn't a level layer. Its own record lists doubts.", "r²SCAN+rVV10": 0.14, "RPBE": 0.11, "PBEsol": 0.2}, {"member": "bare CoSi₂(111), ending in a Si–Co–Si trilayer", "note": "Its own record lists doubts.", "r²SCAN+rVV10": 1.83, "RPBE": 1.58}, {"member": "bare GaAs(110)", "r²SCAN+rVV10": -0.35, "PBEsol": -0.33, "rev-vdW-DF2": -0.29, "HSE06+D3(BJ)": -0.33}, {"member": "bare Ge(100), with buckled dimers (p(2×2))", "note": "In rev-vdW-DF2 its lone adatom is another, from a wider search. Its own record lists doubts.", "r²SCAN+rVV10": 0.44, "PBEsol": 0.43, "rev-vdW-DF2": 0.41, "HSE06+D3(BJ)": 0.38}, {"member": "bare InP(110)", "note": "Its flat form's atoms differ in height by 0.8 Å, so that form isn't a level layer. Its own record lists doubts.", "r²SCAN+rVV10": -0.34, "PBEsol": -0.32, "rev-vdW-DF2": -0.29, "HSE06+D3(BJ)": -0.37}, {"member": "bare MgO(100)", "note": "Its flat form's atoms differ in height by 0.8 Å, so that form isn't a level layer.", "r²SCAN+rVV10": -1.56, "PBEsol": -1.68, "rev-vdW-DF2": -1.55, "HSE06+D3(BJ)": -1.46}, {"member": "bare RuO₂(110)", "note": "Its own record lists doubts.", "PBEsol": 0.7, "r²SCAN+rVV10": 0.85, "RPBE": 0.04}, {"member": "bare Si(100), with buckled dimers (p(2×2))", "note": "In PBEsol its lone adatom is another, from a wider search. Its own record lists doubts.", "r²SCAN+rVV10": 0.73, "PBEsol": 0.7, "rev-vdW-DF2": 0.61, "HSE06+D3(BJ)": 0.65}, {"member": "bare TaC(100)", "r²SCAN+rVV10": -0.08, "RPBE": -0.29, "PBEsol": -0.35}, {"member": "bare TiC(100)", "note": "Its own record lists doubts.", "r²SCAN+rVV10": 0.86, "RPBE": 0.53, "PBEsol": 0.91}, {"member": "bare ZrN(100)", "note": "Its flat form's atoms differ in height by 0.9 Å, so that form isn't a level layer. Its own record lists doubts.", "r²SCAN+rVV10": 0.2, "RPBE": -0.28, "PBEsol": 0.16}, {"member": "bare cubic TaN(100), distorted", "note": "In RPBE its lone adatom is another, from a wider search. Its own record lists doubts.", "PBEsol": 0.68, "r²SCAN+rVV10": 0.95, "RPBE": 0.75}, {"member": "bare monoclinic HfO₂(-111)", "note": "Its flat form's atoms differ in height by 0.9 Å, so that form isn't a level layer. In PBEsol its lone adatom is another, from a wider search.", "r²SCAN+rVV10": -1.26, "PBEsol": -1.27, "rev-vdW-DF2": -1.28, "HSE06+D3(BJ)": -1.13}, {"member": "bare rutile TiO₂(110)", "note": "Its flat form's atoms differ in height by 1.0 Å, so that form isn't a level layer. Its own record lists doubts.", "r²SCAN+rVV10": -1.19, "PBEsol": -1.54, "rev-vdW-DF2": -1.35, "HSE06+D3(BJ)": -0.77}, {"member": "bare tetragonal W₂N(001), of the β-Mo₂N type", "note": "Its own record lists doubts.", "PBEsol": 2.44, "r²SCAN+rVV10": 2.61, "RPBE": 1.93}, {"member": "bare α-Al₂O₃(0001)", "note": "Its flat form's atoms differ in height by 1.2 Å, so that form isn't a level layer.", "r²SCAN+rVV10": -0.58, "PBEsol": -0.76, "rev-vdW-DF2": -0.47, "HSE06+D3(BJ)": -0.52}, {"member": "bare β-Mo₂N(001)", "note": "Its own record lists doubts.", "PBEsol": 2.01, "r²SCAN+rVV10": 2.02, "RPBE": 1.54}, {"member": "bare β-Si₃N₄(0001)", "note": "Its own record lists doubts.", "r²SCAN+rVV10": 1.66, "PBEsol": 1.58, "rev-vdW-DF2": 1.54, "HSE06+D3(BJ)": 1.81}, {"member": "hydroxylated monoclinic HfO₂(-111), with 2.3 terminal OH and 2.3 bridging OH per nm²", "r²SCAN+rVV10": -1.48, "PBEsol": -1.73, "rev-vdW-DF2": -1.46, "HSE06+D3(BJ)": -1.35}, {"member": "hydroxylated α-Al₂O₃(0001), with 15.3 bridging OH per nm²", "note": "Its flat form's atoms differ in height by 1.1 Å, so that form isn't a level layer.", "r²SCAN+rVV10": -1.58, "PBEsol": -1.69, "rev-vdW-DF2": -1.42, "HSE06+D3(BJ)": -1.6}, {"member": "monolayer 1T-PtSe₂", "note": "Its own record lists doubts.", "r²SCAN+rVV10": -1.95, "PBEsol": -2.04, "rev-vdW-DF2": -1.68, "HSE06+D3(BJ)": -1.77}, {"member": "monolayer MoSe₂", "note": "Its flat form's atoms differ in height by 1.2 Å, so that form isn't a level layer. Its own record lists doubts.", "r²SCAN+rVV10": -2.07, "rev-vdW-DF2": -1.84, "HSE06+D3(BJ)": -2.1}, {"member": "monolayer MoTe₂", "note": "Its flat form's atoms differ in height by 1.1 Å, so that form isn't a level layer. Its own record lists doubts.", "r²SCAN+rVV10": -1.71, "PBEsol": -1.76, "rev-vdW-DF2": -1.57, "HSE06+D3(BJ)": -1.7}, {"member": "monolayer WSe₂", "note": "Its own record lists doubts.", "r²SCAN+rVV10": -2.12, "PBEsol": -2.22, "rev-vdW-DF2": -1.91, "HSE06+D3(BJ)": -2.01}, {"member": "monolayer WS₂", "note": "Its own record lists doubts.", "r²SCAN+rVV10": -2.09, "PBEsol": -2.28, "rev-vdW-DF2": -1.91, "HSE06+D3(BJ)": -1.97}, {"member": "monolayer h-BN", "note": "Its own record lists doubts.", "r²SCAN+rVV10": -2.06, "PBEsol": -2.48, "rev-vdW-DF2": -2.1, "HSE06+D3(BJ)": -2.14}, {"member": "β-Si₃N₄(10-10) with 4.5 NH₂ and 4.5 NH per nm²", "r²SCAN+rVV10": -1.8, "PBEsol": -1.98, "rev-vdW-DF2": -1.69, "HSE06+D3(BJ)": -1.73}], "agreement": {"margin": 0.05, "PBEsol against r²SCAN+rVV10": {"on_each_member's_sign": {"agree": 32, "disagree": 0, "too_close_to_tell": 1}, "on_each_pair's_order": {"agree": 504, "disagree": 3, "too_close_to_tell": 21}, "mean_difference": -0.122, "mean_absolute_difference_as_percent_of_the_mean_size": 8.7, "mean_absolute_difference_in_changes_between_members_as_percent_of_their_mean_size": 6.6}, "rev-vdW-DF2 against r²SCAN+rVV10": {"on_each_member's_sign": {"agree": 19, "disagree": 0}, "on_each_pair's_order": {"agree": 157, "disagree": 2, "too_close_to_tell": 12}, "mean_difference": 0.0647, "mean_absolute_difference_as_percent_of_the_mean_size": 8.2, "mean_absolute_difference_in_changes_between_members_as_percent_of_their_mean_size": 12.5}, "HSE06+D3(BJ) against r²SCAN+rVV10": {"on_each_member's_sign": {"agree": 19, "disagree": 0}, "on_each_pair's_order": {"agree": 156, "disagree": 5, "too_close_to_tell": 10}, "mean_difference": 0.0484, "mean_absolute_difference_as_percent_of_the_mean_size": 7.7, "mean_absolute_difference_in_changes_between_members_as_percent_of_their_mean_size": 13.0}, "RPBE against r²SCAN+rVV10": {"on_each_member's_sign": {"agree": 13, "disagree": 1, "too_close_to_tell": 2}, "on_each_pair's_order": {"agree": 108, "disagree": 6, "too_close_to_tell": 6}, "mean_difference": -0.498, "mean_absolute_difference_as_percent_of_the_mean_size": 23.6, "mean_absolute_difference_in_changes_between_members_as_percent_of_their_mean_size": 17.2}}}, {"quantity": "binding per atom, against lone adatoms, in eV", "methods_and_checks": ["Slab DFT in our DFT code, on the lowest flat and heaped clusters that a search with learned potentials and DFT found. Each semilocal method relaxed those, and any hybrid's or VASP's values are single points. A positive binding is a gain. One that breaks or much stretches a bond of the slab counts as reacted, and is used only where no other was found, or where most clusters react. A cluster is heaped if an atom sits on top of others, or stands over 1.2 Å above one and clearly further from the slab, so an upright one counts. Any other is called flat, and can be tilted, puckered or even three-dimensional. Either may be a saddle. This method missed our own marks against measurements. In r²SCAN+rVV10, dimers' binding on metals had a median error of 47% (0.09 eV; always guessing the measured median gives 34%), too strong in 6 of 14, with the right sign in 10 of 11 changes over 0.1 eV. Lone atoms' binding, nearly all on metals, had a median error of 26% (0.53 eV; always guessing the measured median gives 15%), too strong in 21 of 26, with the right sign in 48 of 62 changes over 0.1 eV. Whether the flat cluster of six is the lower gave the observed wetting in 50 of 59 pairs, and wrongly said 'wets' in 9 and 'does not wet' in 0, while guessing that metals alone are wetted gets 50. No nitride, silica or passivated face was among these. The search can miss a form's lowest cluster, and the slab, its mesh or a sheet's cell can be too small. A search of twice the effort from another seed, on 25 random pairs whose surface mostly stays intact, ended over 0.1 eV lower for 8 of 129 structures and as much higher for 1 (by at most 1.2 eV, or 11% of that one's binding against free atoms). It found 6 forms that the first hadn't, and missed 3. With a denser mesh (and a metal one layer thicker) or a wider sheet, the binding per atom of 12 clusters of four against free atoms moved by at most 0.09 eV (2%). Heaped less flat moved by at most 0.11 eV (10% of its mean size), but for one case whose new search missed the lowest heap, by 2.0 eV."], "members": [{"member": "Ag(111)", "note": "Its own record lists doubts.", "r²SCAN+rVV10": 0.46, "RPBE": 0.41, "PBEsol": 0.45}, {"member": "Al(111)", "r²SCAN+rVV10": -0.11, "RPBE": -0.18, "PBEsol": -0.09}, {"member": "Ir(111)", "note": "Its own record lists doubts.", "r²SCAN+rVV10": -0.24, "RPBE": -0.28, "PBEsol": -0.23}, {"member": "Mo(110)", "note": "Its own record lists doubts.", "r²SCAN+rVV10": -0.08, "RPBE": -0.1, "PBEsol": -0.05}, {"member": "Mo(110), with half a layer of O in threefold hollows (2×1)", "note": "Its flat form's atoms differ in height by 1.4 Å, so that form isn't a level layer. Its own record lists doubts.", "r²SCAN+rVV10": -0.12, "RPBE": -0.11, "PBEsol": -0.13}, {"member": "Pt(111)", "note": "Its own record lists doubts.", "r²SCAN+rVV10": -0.59, "RPBE": -0.58, "PBEsol": -0.53}, {"member": "Ru(0001)", "note": "Its own record lists doubts.", "r²SCAN+rVV10": -0.02, "RPBE": -0.06, "PBEsol": 0.0}, {"member": "Ru(0001), with a quarter layer of O in hcp hollows (2×2)", "note": "Its flat form's atoms differ in height by 1.1 Å, so that form isn't a level layer. Its own record lists doubts.", "r²SCAN+rVV10": -0.48, "RPBE": -0.49, "PBEsol": -0.46}, {"member": "Si(100)-(2×1), with one H on each dimer atom", "note": "Its flat form's atoms differ in height by 1.3 Å, so that form isn't a level layer. Its own record lists doubts.", "r²SCAN+rVV10": 1.82, "PBEsol": 2.03, "rev-vdW-DF2": 2.06, "HSE06+D3(BJ)": 1.85}, {"member": "Si(111), with one CH₃ on each top Si atom", "note": "A cluster on top may be only metastable, and bindings can't be compared between metals here.", "r²SCAN+rVV10": 1.88, "PBEsol": 2.35, "rev-vdW-DF2": 2.15, "HSE06+D3(BJ)": 1.97}, {"member": "Si(111), with one H on each top Si atom", "note": "Its own record lists doubts.", "r²SCAN+rVV10": 1.86, "PBEsol": 2.29, "rev-vdW-DF2": 2.11, "HSE06+D3(BJ)": 1.92}, {"member": "Ta(110)", "note": "Its own record lists doubts.", "r²SCAN+rVV10": 0.01, "RPBE": -0.03, "PBEsol": 0.05}, {"member": "Ti(0001)", "note": "Its own record lists doubts.", "PBEsol": 0.02, "r²SCAN+rVV10": -0.05, "RPBE": -0.03}, {"member": "W(110)", "note": "Its own record lists doubts.", "r²SCAN+rVV10": -0.04, "PBEsol": -0.01}, {"member": "W(110), with half a layer of O in threefold hollows (2×1)", "note": "Its flat form's atoms differ in height by 1.5 Å, so that form isn't a level layer. Its own record lists doubts.", "r²SCAN+rVV10": -0.16, "RPBE": -0.16, "PBEsol": -0.18}, {"member": "a free monolayer of MoS₂, with one top S in 16 missing", "note": "The lone adatom sits in the cell's one vacancy, so a binding against lone adatoms or smaller clusters sets one cluster on one vacancy against parts that each have their own. It's far weaker than the binding of an atom that arrives over the perfect sheet, and a negative value doesn't mean that the atoms repel. Its flat form's atoms differ in height by 0.9 Å, so that form isn't a level layer. Its own record lists doubts.", "r²SCAN+rVV10": -0.57, "PBEsol": -0.66, "rev-vdW-DF2": -0.52, "HSE06+D3(BJ)": -0.96}, {"member": "bare CoSi₂(111), ending in a Si–Co–Si trilayer", "note": "Its own record lists doubts.", "r²SCAN+rVV10": -0.31, "RPBE": -0.3}, {"member": "bare GaAs(110)", "r²SCAN+rVV10": 0.82, "PBEsol": 0.78, "rev-vdW-DF2": 0.75, "HSE06+D3(BJ)": 0.88}, {"member": "bare Ge(100), with buckled dimers (p(2×2))", "note": "In rev-vdW-DF2 its lone adatom is another, from a wider search. Its own record lists doubts.", "r²SCAN+rVV10": 0.63, "PBEsol": 0.62, "rev-vdW-DF2": 0.48, "HSE06+D3(BJ)": 0.7}, {"member": "bare InP(110)", "note": "Its flat form's atoms differ in height by 0.8 Å, so that form isn't a level layer. Its own record lists doubts.", "r²SCAN+rVV10": 0.75, "PBEsol": 0.78, "rev-vdW-DF2": 0.72, "HSE06+D3(BJ)": 0.83}, {"member": "bare MgO(100)", "note": "Its flat form's atoms differ in height by 0.8 Å, so that form isn't a level layer.", "r²SCAN+rVV10": 1.71, "PBEsol": 1.93, "rev-vdW-DF2": 1.84, "HSE06+D3(BJ)": 1.7}, {"member": "bare RuO₂(110)", "note": "Its own record lists doubts.", "PBEsol": 0.48, "r²SCAN+rVV10": 0.46, "RPBE": 0.5}, {"member": "bare Si(100), with buckled dimers (p(2×2))", "note": "In PBEsol its lone adatom is another, from a wider search. Its own record lists doubts.", "r²SCAN+rVV10": 0.54, "PBEsol": 0.54, "rev-vdW-DF2": 0.67, "HSE06+D3(BJ)": 0.66}, {"member": "bare TaC(100)", "r²SCAN+rVV10": -0.21, "RPBE": -0.12, "PBEsol": -0.15}, {"member": "bare TiC(100)", "note": "Its own record lists doubts.", "r²SCAN+rVV10": 0.52, "RPBE": 0.49, "PBEsol": 0.53}, {"member": "bare ZrN(100)", "note": "Its flat form's atoms differ in height by 0.9 Å, so that form isn't a level layer. Its own record lists doubts.", "r²SCAN+rVV10": -0.06, "RPBE": 0.12, "PBEsol": -0.03}, {"member": "bare cubic TaN(100), distorted", "note": "In RPBE its lone adatom is another, from a wider search. Its own record lists doubts.", "PBEsol": 0.33, "r²SCAN+rVV10": 0.38, "RPBE": 0.38}, {"member": "bare monoclinic HfO₂(-111)", "note": "Its flat form's atoms differ in height by 0.9 Å, so that form isn't a level layer. In PBEsol its lone adatom is another, from a wider search.", "r²SCAN+rVV10": 1.28, "PBEsol": 1.43, "rev-vdW-DF2": 1.39, "HSE06+D3(BJ)": 1.31}, {"member": "bare rutile TiO₂(110)", "note": "Its flat form's atoms differ in height by 1.0 Å, so that form isn't a level layer. Its own record lists doubts.", "r²SCAN+rVV10": 1.28, "PBEsol": 1.52, "rev-vdW-DF2": 1.39, "HSE06+D3(BJ)": 1.21}, {"member": "bare tetragonal W₂N(001), of the β-Mo₂N type", "note": "Its own record lists doubts.", "PBEsol": -0.45, "r²SCAN+rVV10": -0.48, "RPBE": -0.47}, {"member": "bare α-Al₂O₃(0001)", "note": "Its flat form's atoms differ in height by 1.2 Å, so that form isn't a level layer.", "r²SCAN+rVV10": 1.36, "PBEsol": 1.6, "rev-vdW-DF2": 1.4, "HSE06+D3(BJ)": 1.47}, {"member": "bare β-Mo₂N(001)", "note": "Its own record lists doubts.", "PBEsol": -0.37, "r²SCAN+rVV10": -0.4, "RPBE": -0.36}, {"member": "bare β-Si₃N₄(0001)", "note": "Its own record lists doubts.", "r²SCAN+rVV10": 0.77, "PBEsol": 0.82, "rev-vdW-DF2": 0.75, "HSE06+D3(BJ)": 0.91}, {"member": "graphene", "note": "Its own record lists doubts.", "r²SCAN+rVV10": 1.87, "PBEsol": 2.35, "rev-vdW-DF2": 2.14}, {"member": "hydroxylated monoclinic HfO₂(-111), with 2.3 terminal OH and 2.3 bridging OH per nm²", "r²SCAN+rVV10": 1.47, "PBEsol": 1.76, "rev-vdW-DF2": 1.57, "HSE06+D3(BJ)": 1.46}, {"member": "hydroxylated α-Al₂O₃(0001), with 15.3 bridging OH per nm²", "note": "Its flat form's atoms differ in height by 1.1 Å, so that form isn't a level layer.", "r²SCAN+rVV10": 1.81, "PBEsol": 2.0, "rev-vdW-DF2": 1.84, "HSE06+D3(BJ)": 1.81}, {"member": "monolayer 1T-PtSe₂", "note": "Its own record lists doubts.", "r²SCAN+rVV10": 1.52, "PBEsol": 1.67, "rev-vdW-DF2": 1.56, "HSE06+D3(BJ)": 1.55}, {"member": "monolayer 1T-SnS₂", "note": "Its own record lists doubts.", "r²SCAN+rVV10": 1.24, "PBEsol": 0.85, "HSE06+D3(BJ)": 1.24}, {"member": "monolayer MoSe₂", "note": "Its flat form's atoms differ in height by 1.2 Å, so that form isn't a level layer. Its own record lists doubts.", "r²SCAN+rVV10": 1.77, "PBEsol": 2.11, "rev-vdW-DF2": 1.97, "HSE06+D3(BJ)": 1.8}, {"member": "monolayer MoS₂", "note": "Its own record lists doubts.", "r²SCAN+rVV10": 1.78, "PBEsol": 2.13, "rev-vdW-DF2": 1.97, "HSE06+D3(BJ)": 1.82}, {"member": "monolayer MoTe₂", "note": "Its flat form's atoms differ in height by 1.1 Å, so that form isn't a level layer. Its own record lists doubts.", "r²SCAN+rVV10": 1.74, "PBEsol": 2.02, "rev-vdW-DF2": 1.92, "HSE06+D3(BJ)": 1.72}, {"member": "monolayer WSe₂", "note": "Its own record lists doubts.", "r²SCAN+rVV10": 1.8, "PBEsol": 2.19, "rev-vdW-DF2": 2.03, "HSE06+D3(BJ)": 1.83}, {"member": "monolayer WS₂", "note": "Its own record lists doubts.", "r²SCAN+rVV10": 1.81, "PBEsol": 2.21, "rev-vdW-DF2": 2.04, "HSE06+D3(BJ)": 1.85}, {"member": "monolayer h-BN", "note": "Its own record lists doubts.", "r²SCAN+rVV10": 1.87, "PBEsol": 2.35, "rev-vdW-DF2": 2.14, "HSE06+D3(BJ)": 1.96}, {"member": "β-Si₃N₄(10-10) with 4.5 NH₂ and 4.5 NH per nm²", "r²SCAN+rVV10": 1.78, "PBEsol": 2.29, "rev-vdW-DF2": 2.02, "HSE06+D3(BJ)": 1.81}], "agreement": {"margin": 0.04, "PBEsol against r²SCAN+rVV10": {"on_each_member's_sign": {"agree": 39, "disagree": 0, "too_close_to_tell": 5}, "on_each_pair's_order": {"agree": 881, "disagree": 2, "too_close_to_tell": 63}, "mean_difference": 0.131, "mean_absolute_difference_as_percent_of_the_mean_size": 17.2, "mean_absolute_difference_in_changes_between_members_as_percent_of_their_mean_size": 20.6}, "rev-vdW-DF2 against r²SCAN+rVV10": {"on_each_member's_sign": {"agree": 24, "disagree": 0}, "on_each_pair's_order": {"agree": 235, "disagree": 2, "too_close_to_tell": 39}, "mean_difference": 0.127, "mean_absolute_difference_as_percent_of_the_mean_size": 10.4, "mean_absolute_difference_in_changes_between_members_as_percent_of_their_mean_size": 22.1}, "HSE06+D3(BJ) against r²SCAN+rVV10": {"on_each_member's_sign": {"agree": 24, "disagree": 0}, "on_each_pair's_order": {"agree": 241, "disagree": 0, "too_close_to_tell": 35}, "mean_difference": 0.0242, "mean_absolute_difference_as_percent_of_the_mean_size": 4.7, "mean_absolute_difference_in_changes_between_members_as_percent_of_their_mean_size": 14.1}, "RPBE against r²SCAN+rVV10": {"on_each_member's_sign": {"agree": 15, "disagree": 1, "too_close_to_tell": 3}, "on_each_pair's_order": {"agree": 147, "disagree": 2, "too_close_to_tell": 22}, "mean_difference": 0.00579, "mean_absolute_difference_as_percent_of_the_mean_size": 13.8, "mean_absolute_difference_in_changes_between_members_as_percent_of_their_mean_size": 15.7}}}]}